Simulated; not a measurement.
{"formula": "Ra3EuTa2O9", "space_group": "P-3m1", "property": "magnetic ground state among collinear orders", "method": {"name": "r²SCAN", "program": "dft", "known_error": "On compounds whose moments are Eu's in our tests, it told rightly whether a magnet has a net moment or is an antiferromagnet in 40 of 65, gave a net moment to 25 of the 51 antiferromagnets, and gave moments to all 6 that have no magnetic order."}, "notes": ["The moments are spins alone, and a site's is that within a sphere whose radius is about 0.4 of its atom's shortest bond.", "The values with spin–orbit coupling rest on a further run, with no atom moved and the spins started along c. All the others leave it out.", "The polarisation is averaged over about 0.1 eV.", "Nearly all the compounds of Ra from which the hull is built are copies of like elements' compounds, so a missing competing phase is likelier than usual.", "r²SCAN can make the volume of a compound of divalent Eu 5% too small.", "r²SCAN can choose the wrong magnetic order in a metal."], "caution": "Some of these results are doubtful; see the notes after them.", "values": {"magnetic_order": "ferromagnetic", "kind_of_order_is_decided_in_this_method": false, "net_moment_μB_per_formula_unit": 7.0, "magnetisation_T": 0.35, "site_moments_μB": {"Eu": 6.52, "Ta": 0.04}, "spin_polarisation_at_fermi_level_percent": 98, "whole_band_gap_of_the_insulating_spin_eV": 3.98, "with_spin_orbit": {"sizes_of_spin_moments_μB": {"Eu": 6.47}, "net_spin_moment_μB_per_formula_unit": 6.95}, "without_it_on_the_same_k_points": {"sizes_of_spin_moments_μB": {"Eu": 6.52}, "net_spin_moment_μB_per_formula_unit": 7.0}, "list_of_orders": [{"order": "parallel spins", "energy_meV_per_magnetic_atom": 0}, {"order": "spins opposed in 2/3 of the Eu–Eu pairs at 6.03 Å and all at 7.49 Å", "energy_meV_per_magnetic_atom": 2.1}, {"order": "spins opposed in 2/3 of the Eu–Eu pairs at 6.03 Å and none at 7.49 Å", "energy_meV_per_magnetic_atom": 2.8}, {"order": "spins opposed in none of the Eu–Eu pairs at 6.03 Å and all at 7.49 Å", "energy_meV_per_magnetic_atom": 3.7}]}, "structure": {"cell": {"a": 6.034, "c": 7.488}, "sites": [["Ra", "1a", 0, 0, 0], ["Ra", "2d", "1/3", "2/3", 0.3278], ["Eu", "1b", 0, 0, 0.5], ["Ta", "2d", "1/3", "2/3", 0.8368], ["O", "3e", 0.5, 0, 0], ["O", "6i", 0.1803, 0.8197, 0.6934]], "relaxed_in": "r²SCAN", "starting_structure": "a guess, made by putting other elements into another crystal's structure, with its cell estimated from like compounds, by learned potentials and a fit to DFT's volumes"}, "ground_state": {"method": "r²SCAN", "program": "dft", "energy_above_hull_meV_per_atom": 0}, "notes_on_the_results": {"notes": ["By their coarse meshes of k-points, the list's energies can be several meV off.", "The magnetic order is undecided, since the lowest states are too close to rank with confidence. One of them has opposed spins and no net moment, and the values are for another.", "This is the lowest state found from 13 collinear starts. The list's distances and energies, per Eu, are from rougher runs with fewer k-points, on the structure relaxed from parallel spins. With the full k-points, and relaxed only where that promised a gain, the best other state lies 2.1 meV per Eu higher.", "It is a half-metal, with its gap in the minority spin. r²SCAN puts europium's filled 4f states too high, which often closes a gap, and then makes its magnetic order and spin polarisation unreliable. In that functional the crystal's electrons nearly fill whole bands, so the real one may well be a semiconductor.", "Spin–orbit coupling takes the ground state's density of states at the Fermi level from 0.17 to 0.04 per eV per atom."]}}